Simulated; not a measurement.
{"formula": "K2Ac2Ti3O10", "space_group": "I4/mmm", "property": "elastic stiffness", "method": {"name": "r²SCAN, from the stresses under strains of about 1% with the atoms relaxed, at 0 K", "program": "dft", "known_error": "In our tests of r²SCAN on semiconductors and insulators without moments, the bulk modulus was typically 6% from the measured one (167 crystals), and the shear modulus 4%, mostly too high (57)."}, "notes": ["The constants are the independent ones, in Voigt's notation, with x along a and y in the plane of a and b.", "The first three moduli are a polycrystal's, as Hill's means of Reuss's and Voigt's bounds, and they give the sound speeds and the Debye temperature. The hydrostatic bulk modulus is a single crystal's, in the limit of zero pressure. The minimum conductivity is Cahill's estimate of what vibrations alone would carry in the same solid fully disordered, at high temperature, and isn't the crystal's.", "An elastically stable crystal can still have unstable vibrations.", "The values leave out spin–orbit coupling.", "The remaining notes are on the crystal's structure and ground state.", "The gap in r²SCAN is typically 20 to 30% too narrow, by our tests."], "values": {"bulk_modulus_GPa": 115, "shear_modulus_GPa": 58.8, "young_modulus_GPa": 151, "poisson_ratio": 0.28, "elastically_stable": true, "elastic_constants_GPa": {"C11": 249, "C12": 72.6, "C13": 71.2, "C33": 143, "C44": 38.2, "C66": 102}, "density_g_per_cm3": 6.02, "hydrostatic_bulk_modulus_GPa": 111, "bulk_modulus_bounds_GPa": [111, 119], "shear_modulus_bounds_GPa": [53.5, 64.1], "universal_anisotropy_index": 1.1, "bulk_over_shear_modulus": 1.96, "young_moduli_along_x_y_z_GPa": [207, 207, 112], "linear_compressibilities_along_x_y_z_per_TPa": [2.01, 2.01, 4.98], "longitudinal_sound_speed_km_per_s": 5.67, "transverse_sound_speed_km_per_s": 3.13, "mean_sound_speed_km_per_s": 3.48, "debye_temperature_K": 435, "minimum_lattice_thermal_conductivity_W_per_m_K": 1.2}, "structure": {"cell": {"a": 3.917, "c": 30.072}, "sites": [["K", "4e", 0, 0, 0.2922], ["Ac", "4e", 0, 0, 0.4279], ["Ti", "2a", 0, 0, 0], ["Ti", "4e", 0, 0, 0.1432], ["O", "4c", 0, 0.5, 0], ["O", "4e", 0, 0, 0.0642], ["O", "4e", 0, 0, 0.2008], ["O", "8g", 0, 0.5, 0.1302]], "relaxed_in": "r²SCAN", "starting_structure": "a guess, made by putting other elements into another crystal's structure, and relaxing or resizing it with learned potentials"}, "ground_state": {"method": "r²SCAN", "program": "dft", "energy_above_hull_meV_per_atom": 0, "magnetic_order": "none"}, "run_times": {"this_property": ["r²SCAN relaxation in a fixed cell for the elastic constants, 4 runs (17 atoms, 81 k-points): from 31 s (8 steps) to 61 s (9 steps) on 16 vCPUs, summing to 3.4 min.", "r²SCAN relaxation in a fixed cell for the elastic constants (17 atoms, 81 k-points, 3 steps): 19 s on 4 vCPUs (AMD EPYC).", "Together these used 56 vCPU-minutes."]}}